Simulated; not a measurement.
{"material": "amorphous Ge₂₁Si₉S₇₀", "family": "chalcogenide glasses", "design": {"Ge": 21, "As": 0, "Sb": 0, "Si": 9, "Ga": 0, "chalcogens": {"S": 100}}, "nominal_atomic_percent": {"Ge": 21, "Si": 9, "S": 70.0}, "method": "One small cell of this glass, which a learned potential quenched from the melt. r²SCAN-D3 in the DFT code relaxed the atoms without spin, in a cell whose volume the potential had set, and HSE06 was run on the result. A gap lies between a cell's highest filled and lowest empty levels at Γ. The gap without tail states leaves about four orbitals per hundred atoms out of each band. The formation energy is from the elements' crystals, with no correction. The quench is many orders of magnitude faster than any real melt's, and the glass has no hydrogen or pores, so a deposited film may be denser or lighter. This composition may crystallise or unmix when it is really melted. In tests r²SCAN-D3 lowered the potential's resting cells by 20 to 75 meV/atom, so the potential's structures are approximate.", "check_against_measurements": "None of these values has been checked against measurements.", "atoms_in_the_cell": {"Ge": 17, "S": 56, "Si": 7}, "shows_crystalline_order": false, "formation_energy_ev_per_atom": -0.348, "r2scan_gap_ev": 2.18, "r2scan_gap_without_tail_states_ev": 2.669, "hse06_gap_ev": 2.891, "hse06_gap_without_tail_states_ev": 3.44, "relaxation": {"converged": true, "steps": 16, "energy_change_ev": -1.016, "largest_force_left_ev_per_angstrom": 0.05}, "structure_from_the_learned_potential": {"cubic_cell_side_angstrom": 13.661, "positions_angstrom": {"Ge": [[5.264, 1.896, 2.511], [1.456, 10.227, 6.782], [2.861, 13.437, 0.739], [3.964, 12.288, 7.907], [5.428, 8.305, 1.018], [5.999, 3.161, 13.018], [0.537, 7.437, 12.308], [12.397, 10.127, 4.843], [9.788, 8.821, 4.497], [4.39, 5.397, 2.401], [0.896, 8.866, 9.359], [9.52, 5.636, 5.848], [8.951, 0.149, 9.851], [2.425, 13.455, 11.004], [0.272, 2.026, 9.306], [6.99, 9.729, 2.837], [11.288, 0.963, 11.459]], "S": [[11.49, 0.346, 13.604], [4.047, 0.027, 2.62], [7.416, 4.783, 12.38], [6.949, 11.72, 1.766], [5.915, 11.209, 7.633], [10.79, 2.478, 7.795], [8.544, 3.653, 5.434], [7.066, 12.861, 10.542], [12.258, 7.336, 11.186], [7.398, 1.59, 1.882], [0.189, 7.817, 0.823], [0.017, 11.73, 1.212], [8.401, 0.212, 7.687], [0.323, 3.965, 8.166], [5.736, 5.636, 6.162], [1.708, 9.113, 11.432], [2.39, 1.723, 9.893], [0.876, 6.031, 1.626], [7.646, 8.204, 1.364], [4.918, 0.631, 8.058], [5.811, 6.292, 9.565], [11.744, 5.624, 6.253], [6.698, 5.164, 2.811], [12.864, 2.312, 5.337], [11.181, 9.737, 3.006], [9.366, 1.997, 11.002], [4.048, 0.002, 12.536], [9.334, 6.721, 3.917], [2.587, 8.661, 7.906], [13.1, 7.146, 9.305], [12.766, 12.334, 4.995], [7.089, 1.272, 13.529], [0.713, 4.62, 0.161], [12.882, 2.49, 11.204], [7.897, 9.953, 4.844], [0.77, 9.262, 4.873], [10.897, 12.794, 10.218], [0.36, 12.718, 11.526], [2.04, 11.344, 0.952], [1.181, 1.237, 0.544], [13.429, 0.194, 8.134], [8.631, 6.848, 7.499], [13.555, 10.602, 8.355], [4.907, 10.021, 13.286], [6.599, 11.184, 13.471], [4.872, 9.026, 3.056], [4.324, 3.265, 0.938], [3.019, 11.646, 9.803], [11.041, 9.134, 6.318], [5.275, 2.605, 4.648], [4.483, 6.481, 0.327], [2.607, 12.052, 6.166], [11.031, 13.008, 5.927], [4.993, 3.067, 11.031], [7.61, 3.75, 8.795], [1.546, 5.439, 12.114]], "Si": [[6.482, 4.477, 10.464], [12.008, 1.03, 6.813], [12.302, 3.688, 6.885], [6.969, 5.578, 7.927], [6.617, 4.284, 4.728], [13.514, 13.388, 13.503], [6.607, 13.054, 8.459]]}}, "structure_relaxed_by_dft": {"cubic_cell_side_angstrom": 13.661, "positions_angstrom": {"Ge": [[5.184, 2.262, 2.504], [1.607, 9.926, 6.681], [2.89, 13.661, 0.672], [3.961, 12.059, 7.901], [5.489, 8.756, 1.129], [5.728, 3.432, 12.971], [0.65, 7.344, 12.31], [12.489, 9.989, 4.815], [9.9, 8.739, 4.577], [4.198, 5.835, 2.464], [1.232, 8.419, 9.193], [9.533, 5.53, 5.732], [8.916, 13.462, 9.914], [2.39, 13.317, 10.926], [0.239, 1.758, 9.071], [7.105, 9.957, 3.111], [11.248, 0.79, 11.374]], "S": [[11.512, 0.366, 13.559], [4.083, 0.337, 2.517], [7.306, 4.914, 12.451], [7.183, 12.046, 2.254], [5.837, 10.85, 7.653], [10.768, 2.216, 7.634], [8.315, 3.707, 5.318], [7.065, 12.418, 10.517], [12.503, 7.335, 10.988], [7.277, 2.095, 1.73], [13.609, 8.181, 0.618], [0.099, 11.914, 1.346], [8.411, 13.538, 7.731], [0.378, 3.645, 7.889], [5.535, 5.666, 6.381], [2.148, 8.596, 11.228], [2.346, 1.508, 9.703], [0.603, 6.623, 1.841], [7.71, 8.564, 1.483], [5.001, 0.354, 7.992], [6.04, 6.667, 9.603], [11.745, 5.332, 6.11], [6.49, 5.626, 2.952], [12.78, 2.035, 5.097], [11.229, 9.634, 3.019], [9.23, 1.676, 11.055], [4.02, 0.048, 12.421], [9.523, 6.687, 3.852], [2.845, 8.331, 7.643], [13.531, 6.649, 9.332], [12.806, 12.184, 4.965], [6.637, 1.456, 13.548], [0.144, 4.997, 0.715], [12.743, 2.341, 10.887], [8.074, 9.88, 5.093], [0.879, 9.177, 4.693], [10.921, 12.56, 10.236], [0.406, 12.533, 11.612], [2.111, 11.563, 0.976], [1.153, 1.366, 0.414], [13.409, 13.608, 7.915], [8.78, 6.7, 7.482], [0.1, 10.155, 8.308], [5.179, 10.64, 13.55], [6.987, 11.55, 0.264], [4.947, 9.376, 3.232], [4.189, 3.684, 1.001], [3.135, 11.48, 9.876], [11.201, 9.032, 6.36], [5.05, 2.888, 4.625], [4.387, 7.033, 0.418], [2.656, 11.811, 6.137], [10.925, 12.786, 5.687], [4.636, 3.598, 11.061], [7.375, 3.788, 8.909], [1.424, 5.273, 12.764]], "Si": [[6.36, 4.765, 10.524], [11.935, 0.756, 6.591], [12.291, 3.383, 6.677], [6.972, 5.66, 7.956], [6.404, 4.564, 4.751], [13.544, 13.417, 13.502], [6.605, 12.673, 8.435]]}}, "run_times": ["a learned potential's quench at 0.5 K/ps in LAMMPS, 4 melts to a run, 4 runs (400 atoms): 5,464 to 5,996 s each on 4 vCPUs (AMD EPYC).", "a learned potential's quench of 6 small cells in LAMMPS (80 atoms): 518 s on 4 vCPUs (AMD EPYC).", "r²SCAN-D3 relaxation, 6 runs (80 to 82 atoms): 58 to 284 s each on 16 vCPUs (AMD EPYC, Intel Xeon).", "r²SCAN-D3 single point, 6 runs (80 to 82 atoms): 7 to 21 s each on 16 vCPUs (AMD EPYC, Intel Xeon).", "HSE06 single point, 6 runs (80 to 82 atoms): 23 to 30 s each on 16 vCPUs (AMD EPYC, Intel Xeon)."]}